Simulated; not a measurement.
{"formula": "BaBiO(AsO4)", "space_group": "P-1", "property": "elastic stiffness", "method": {"name": "r²SCAN, from the stresses under strains of about 1% with the atoms relaxed, at 0 K", "program": "dft", "known_error": "In our tests of r²SCAN on semiconductors and insulators without moments, the bulk modulus was typically 6% from the measured one (167 crystals), and the shear modulus 4%, mostly too high (57)."}, "notes": ["The constants are the independent ones, in Voigt's notation, with x along a and y in the plane of a and b.", "The first three moduli are a polycrystal's, as Hill's means of Reuss's and Voigt's bounds, and they give the sound speeds and the Debye temperature. The hydrostatic bulk modulus is a single crystal's, in the limit of zero pressure. The minimum conductivity is Cahill's estimate of what vibrations alone would carry in the same solid fully disordered, at high temperature, and isn't the crystal's.", "An elastically stable crystal can still have unstable vibrations.", "The values leave out spin–orbit coupling.", "The remaining notes are on the crystal's structure and ground state.", "With spin–orbit coupling a gap in r²SCAN is usually too narrow, so it needn't be nearer the real one than the gap without."], "caution": "Some of these results are doubtful; see the notes after them.", "values": {"bulk_modulus_GPa": 36.7, "shear_modulus_GPa": 23.5, "young_modulus_GPa": 58.1, "poisson_ratio": 0.24, "elastically_stable": true, "elastic_constants_GPa": {"C11": 57.2, "C12": 26.4, "C13": 22.1, "C22": 98.8, "C23": 16.1, "C33": 70.4, "C44": 27.0, "C55": 28.6, "C66": 30.5, "C14": 2.0, "C15": 8.4, "C16": -6.0, "C24": 6.8, "C25": 6.2, "C26": -22.0, "C34": -9.5, "C35": 11.9, "C36": 16.8, "C45": 8.4, "C46": -0.3, "C56": 7.6}, "density_g_per_cm3": 6.02, "hydrostatic_bulk_modulus_GPa": 34.0, "bulk_modulus_bounds_GPa": [34.0, 39.5], "shear_modulus_bounds_GPa": [19.0, 28.0], "universal_anisotropy_index": 2.5, "bulk_over_shear_modulus": 1.56, "young_moduli_along_x_y_z_GPa": [42.5, 63.4, 39.1], "linear_compressibilities_along_x_y_z_per_TPa": [12.5, 6.48, 10.4], "longitudinal_sound_speed_km_per_s": 3.36, "transverse_sound_speed_km_per_s": 1.98, "mean_sound_speed_km_per_s": 2.19, "debye_temperature_K": 252, "minimum_lattice_thermal_conductivity_W_per_m_K": 0.61}, "structure": {"cell": {"a": 6.257, "b": 7.193, "c": 7.257, "alpha": 106.93, "beta": 103.16, "gamma": 108.85}, "sites": [["Ba", "2i", 0.1871, 0.3371, 0.1311], ["Bi", "2i", 0.3872, 0.9521, 0.7444], ["As", "2i", 0.1777, 0.3537, 0.6523], ["O", "2i", 0.0229, 0.6374, 0.2312], ["O", "2i", 0.0423, 0.178, 0.4032], ["O", "2i", 0.2746, 0.9672, 0.9954], ["O", "2i", 0.3414, 0.5939, 0.6507], ["O", "2i", 0.3867, 0.294, 0.7913]], "relaxed_in": "r²SCAN", "starting_structure": "a guess, made by putting other elements into another crystal's structure, and relaxing or resizing it with learned potentials"}, "ground_state": {"method": "r²SCAN", "program": "dft", "energy_above_hull_meV_per_atom": 2, "magnetic_order": "none"}, "notes_on_the_results": {"notes": ["The crystal is so anisotropic that its polycrystal's shear modulus, and what follows from that, is only a rough guide.", "The remaining notes are on the crystal's structure and ground state.", "Without spin–orbit coupling, a wide gap in r²SCAN of an oxide of Bi is typically within about 10% of the measured edge of absorption."]}, "run_times": {"this_property": ["r²SCAN relaxation in a fixed cell for the elastic constants, 13 runs (16 atoms, 80 k-points): from 16 s (4 steps) to 30 s (7 steps) on 16 vCPUs, summing to 5.1 min."]}}